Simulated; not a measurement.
{"property": "nucleation of a metal on a surface: a small cluster, flat against heaped", "metal": "Pt", "atoms": 5, "substrate": "bare MgO(100)", "series": ["Pt clusters on bare MgO(100), by the number of atoms", "Clusters of 5 atoms on bare MgO(100), by the metal", "Clusters of 5 Pt atoms, by the substrate"], "slab": "The slab was cut from the bulk crystal, with 3 planes, of which the lowest is held. Its back is bare and relaxed. Its cell has 96 atoms.", "method": "Plane-wave PAW DFT, with a dipole correction, a 2×2 k-mesh shifted off Γ and 0.03 eV of Gaussian smearing, from which the energies are extrapolated to none. r²SCAN+rVV10 (cutoff 570 eV) chose the structures. PBEsol (510 eV) and rev-vdW-DF2 (510 eV) relaxed those again wherever they give a value, with no wider search. All are on r²SCAN+rVV10's lattice. In the DFT code each final energy had a search for lower electronic states with collinear spins, which doesn't try every magnetic order. There is no spin–orbit, zero-point or thermal term, and no vibrations were calculated. The free atom is in each method's lowest state, which needn't be the real atom's.", "search": "The learned potentials PET-MAD-S v1.6.0 and PET-OMat-S v1.0.0 (with D3) and a third one relaxed 470 random, grown and altered starts, and any that split or came within 4.3 Å of its periodic image was dropped. r²SCAN+rVV10 at 450 eV on a 1×1 k-mesh shifted off Γ began to relax 22 of their low structures, and went on with 6, of which 2 had the full settings. A potential also chose some of the relaxations' steps, but every structure here ends on DFT's own forces (at most 0.06 eV/Å, or 0.08 in the other relaxed methods).", "definitions": "A cluster is heaped if an atom sits on top of others, or stands over 1.2 Å above one and clearly further from the slab, so an upright one counts. Any other is called flat, and can be tilted, puckered or even three-dimensional. Either may be a saddle. One under which a bond of the slab has parted counts apart, as reacted. Reactions, alloying and defects weren't searched for. But for their difference, the energies are of the lower of flat and heaped, and a positive binding is a gain.", "known_errors": "This method missed our own marks against measurements. In r²SCAN+rVV10, dimers' binding on metals had a median error of 47% (0.09 eV; always guessing the measured median gives 34%), too strong in 6 of 14, with the right sign in 10 of 11 changes over 0.1 eV. Lone atoms' binding, nearly all on metals, had a median error of 26% (0.53 eV; always guessing the measured median gives 15%), too strong in 21 of 26, with the right sign in 48 of 62 changes over 0.1 eV. Whether the flat cluster of six is the lower gave the observed wetting in 50 of 59 pairs, and wrongly said 'wets' in 9 and 'does not wet' in 0, while guessing that metals alone are wetted gets 50. No nitride, silica or passivated face was among these. A search of twice the effort from another seed, on 25 random pairs of this sort, ended over 0.1 eV lower for 8 of 129 structures and as much higher for 1 (by at most 1.2 eV, or 11% of that one's binding against free atoms). It found 6 forms that the first hadn't, and missed 3. With a denser mesh (and a metal one layer thicker) or a wider sheet, the binding per atom of 12 clusters of four against free atoms moved by at most 0.09 eV (2%). Heaped less flat moved by at most 0.11 eV (10% of its mean size), but for one case whose new search missed the lowest heap, by 2.0 eV.", "doubts": ["Some of these results are doubtful; see the notes after them."], "energies_eV": {"heaped less flat, for the whole cluster (positive if flat is lower)": {"r²SCAN+rVV10": -2.37, "PBEsol": -2.38, "rev-vdW-DF2": -2.1}, "binding per atom, against lone adatoms": {"r²SCAN+rVV10": 1.39, "PBEsol": 1.51, "rev-vdW-DF2": 1.36}, "binding of the last atom, against a lone adatom": {"r²SCAN+rVV10": 2.04, "PBEsol": 2.36, "rev-vdW-DF2": 2.18}, "energy per atom over the bulk metal": {"r²SCAN+rVV10": 2.0, "PBEsol": 2.02, "rev-vdW-DF2": 1.89}, "binding per atom, against free atoms": {"r²SCAN+rVV10": 4.11, "PBEsol": 4.39, "rev-vdW-DF2": 4.01}, "binding against two clusters, of 3 and 2 atoms": {"r²SCAN+rVV10": 3.11, "PBEsol": 3.5, "rev-vdW-DF2": 3.13}}, "agreement_on_the_sign": {"heaped less flat, for the whole cluster (positive if flat is lower)": "all 3 methods agree", "binding per atom, against lone adatoms": "all 3 methods agree"}, "changes_of_form": ["Of the flat structures that r²SCAN+rVV10 followed, 7 became heaped. So the one that is given may be barely stable, or a saddle."], "structures_in_r²SCAN+rVV10": {"surface_cell_ang": [[11.87, 0.0], [0.0, 11.87]], "flat": {"shape": "planar", "raised_atoms": 0, "distances_between_neighbours_ang": [2.4, 2.41, 2.52, 2.52, 2.59, 2.59], "each_atom's_nearest_in_the_slab_ang": ["O 2.10", "Mg 3.05, O 3.17, Mg 3.21, O 3.32", "O 2.05", "Mg 2.82, O 3.13", "Mg 3.05, O 3.18, Mg 3.22, O 3.32"], "heights_over_the_clean_slab's_highest_atom_but_H_ang": [2.11, 2.75, 2.13, 2.7, 2.75], "largest_move_of_a_slab_atom_but_H_ang": 0.31, "bader_charge_e": -0.76, "atoms'_Hirshfeld_moments_muB": [-0.3, 0.0, 0.3, 0.1, 0.0], "moment_of_the_cell_muB": 0.0, "highest_filled_and_lowest_empty_level_on_the_mesh_from_the_vacuum_eV": [-5.36, -4.7], "binding_within_the_cluster_lifted_off_and_frozen_eV": 14.01, "binding_of_that_frozen_cluster_to_the_slab_eV": 4.15, "distance_to_its_periodic_image_ang": 8.2, "atoms_from_its_middle_ang": ["Pt 2.20 2.20 -0.38", "Pt -0.20 1.50 0.26", "Pt -2.57 -2.57 -0.36", "Pt -0.92 -0.92 0.21", "Pt 1.49 -0.20 0.26"], "nearest_slab_atoms_ang": ["O -3.06 -3.06 -2.29", "O 2.96 2.96 -2.19", "Mg 1.34 1.33 -2.56", "Mg -1.45 -1.46 -2.50", "Mg -1.53 1.42 -2.48", "Mg 1.42 -1.53 -2.48", "Mg -4.53 -1.49 -2.47", "Mg -1.48 -4.53 -2.47", "O -0.05 -0.06 -2.67", "Mg 1.39 4.42 -2.48", "Mg 4.43 1.39 -2.48", "O -0.07 2.94 -2.56", "O 2.94 -0.07 -2.56", "O -3.03 -0.04 -2.55", "O -0.04 -3.04 -2.55"]}, "heaped": {"shape": "three-dimensional", "raised_atoms": 2, "distances_between_neighbours_ang": [2.48, 2.48, 2.49, 2.49, 2.55, 2.55, 2.57], "each_atom's_nearest_in_the_slab_ang": ["O 2.14", "O 2.06", "Mg 4.31", "O 2.14", "Mg 4.31"], "heights_over_the_clean_slab's_highest_atom_but_H_ang": [2.09, 1.97, 4.17, 2.09, 4.17], "largest_move_of_a_slab_atom_but_H_ang": 0.13, "bader_charge_e": -0.79, "atoms'_Hirshfeld_moments_muB": [0.0, -0.1, 0.1, 0.0, 0.1], "moment_of_the_cell_muB": 0.0, "highest_filled_and_lowest_empty_level_on_the_mesh_from_the_vacuum_eV": [-4.77, -4.01], "binding_within_the_cluster_lifted_off_and_frozen_eV": 14.99, "binding_of_that_frozen_cluster_to_the_slab_eV": 5.54, "distance_to_its_periodic_image_ang": 6.9, "atoms_from_its_middle_ang": ["Pt 0.08 -2.47 -0.81", "Pt 0.00 0.00 -0.93", "Pt 0.50 -1.18 1.28", "Pt -0.08 2.47 -0.81", "Pt -0.50 1.18 1.28"], "nearest_slab_atoms_ang": ["O 0.00 0.00 -2.98", "O -0.01 -3.05 -2.87", "O 0.01 3.04 -2.87", "Mg 1.59 -1.50 -2.88", "Mg -1.59 1.50 -2.88", "Mg -1.58 -1.50 -2.87", "Mg 1.58 1.50 -2.87", "Mg -1.52 4.48 -2.91", "Mg 1.52 -4.48 -2.91", "Mg 1.52 4.48 -2.91", "Mg -1.52 -4.48 -2.91"]}}, "lone_adatom": {"binding_against_the_free_atom_eV": {"r²SCAN+rVV10": 2.71, "PBEsol": 2.89, "rev-vdW-DF2": 2.65}, "in_r²SCAN+rVV10": {"each_atom's_nearest_in_the_slab_ang": ["O 1.95"], "heights_over_the_clean_slab's_highest_atom_but_H_ang": [1.91], "largest_move_of_a_slab_atom_but_H_ang": 0.09, "bader_charge_e": -0.4, "atoms'_Hirshfeld_moments_muB": [0.0], "moment_of_the_cell_muB": 0.0, "highest_filled_and_lowest_empty_level_on_the_mesh_from_the_vacuum_eV": [-5.0, -2.87]}}, "free_atom's_unpaired_electrons": {"r²SCAN+rVV10": 2.0, "PBEsol": 2.0, "rev-vdW-DF2": 2.0, "HSE06+D3(BJ)": 2.0}, "bulk_metal_cohesive_energy_eV": {"r²SCAN+rVV10": 6.11, "PBEsol": 6.41, "rev-vdW-DF2": 5.9}, "clean_slab_in_r²SCAN+rVV10": {"band_edges_from_the_vacuum_on_a_2x2_mesh_through_Gamma_eV": [-5.46, -1.36]}, "other_runs": "Those of the lone adatom, the clean slab and the other references are in this pair's record of two atoms, and each smaller cluster's in its own.", "notes_on_the_results": {"doubts": ["The program questioned the state or energy of the flat cluster in r²SCAN+rVV10 (unconfirmed_state), the free atom in PBEsol (fractionally_occupied_shell) and the free atom in rev-vdW-DF2 (fractionally_occupied_shell)."]}, "run_times": ["relaxations with a learned potential, and not DFT, 5 runs (101 atoms): 1 to 23 s each on one shared H100.", "search for a cluster's structures on the learned potential PET-MAD-S v1.6.0 (101 atoms): 605 s on 8 vCPUs (AMD EPYC).", "search for a cluster's structures on the learned potential PET-OMat-S v1.0.0 (101 atoms): 295 s on 8 vCPUs (Intel Xeon).", "r²SCAN+rVV10 points of a first look at a cluster, in the DFT code, 10 runs (101 atoms): 135 to 579 s each on 8 vCPUs (AMD EPYC, AMD EPYC 9755, Intel Xeon).", "r²SCAN+rVV10 points of a first look at a cluster (first steps chosen on PET-MAD-S v1.6.0, corrected to them), in the DFT code, 3 runs (101 atoms): 152 to 368 s each on 8 vCPUs (AMD EPYC, Intel Xeon).", "r²SCAN+rVV10 points of a first look at a cluster (first steps chosen on PET-OMat-S v1.0.0, corrected to them), in the DFT code, 9 runs (101 atoms): 142 to 465 s each on 8 vCPUs (AMD EPYC, Intel Xeon).", "r²SCAN+rVV10 points that relax a cluster (first steps chosen on PET-OMat-S v1.0.0, corrected to them), in the DFT code, 3 runs (101 atoms): 1,190 to 2,245 s each on 8 vCPUs (AMD EPYC, Intel Xeon).", "r²SCAN+rVV10 points that relax a cluster (first steps chosen on PET-MAD-S v1.6.0, corrected to them), in the DFT code, 2 runs (101 atoms): 386 to 1,177 s each on 8 vCPUs (AMD EPYC, AMD EPYC 9755).", "r²SCAN+rVV10 points that relax a cluster, in the DFT code (101 atoms): 413 s on 8 vCPUs (Intel Xeon).", "r²SCAN+rVV10 points that relax a cluster, with the search for lower states, in the DFT code (101 atoms): 4,081 s on 16 vCPUs (AMD EPYC 9755).", "r²SCAN+rVV10 points that relax a cluster, with the search for lower states (first steps chosen on PET-MAD-S v1.6.0, corrected to them), in the DFT code (101 atoms): 1,260 s on 16 vCPUs (Intel Xeon 6975P-C).", "PBEsol points that relax a cluster, with the search for lower states, in the DFT code (101 atoms): 286 s on 16 vCPUs (AMD EPYC).", "rev-vdW-DF2 points that relax a cluster, with the search for lower states, in the DFT code (101 atoms): 308 s on 16 vCPUs (AMD EPYC).", "r²SCAN+rVV10 single points of a cluster lifted off its slab, with the search for lower states, in the DFT code, 2 runs (5 atoms): 648 to 703 s each on 8 vCPUs (Intel Xeon).", "PBEsol points that relax a cluster, with the search for lower states (first steps chosen on PET-MAD-S v1.6.0, corrected to them), in the DFT code (101 atoms): 626 s on 16 vCPUs (Intel Xeon).", "rev-vdW-DF2 points that relax a cluster, with the search for lower states (first steps chosen on PET-MAD-S v1.6.0, corrected to them), in the DFT code (101 atoms): 620 s on 16 vCPUs (AMD EPYC 9755)."]}